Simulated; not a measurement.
{"title": "A molecule breaks one of a surface atom's bonds (the etchant: HF; the proton's relay: a group of the surface; the surface: amorphous SiO₂ with 1.4 free OH per nm²; the site: 1; the bond: to OH; the atom's end groups: (OH); the atom's bonds to the solid: 3)", "sort": "a molecule breaks one of a surface atom's bonds", "series": [{"series": "A molecule breaks one of a surface atom's bonds (the etchant: HF; the surface: amorphous SiO₂ with 1.4 free OH per nm²; the site: 1; the bond: to OH; the atom's end groups: (OH); the atom's bonds to the solid: 3)", "what_changes": "the proton's relay", "here": "a group of the surface"}, {"series": "A molecule breaks one of a surface atom's bonds (the etchant: HF; the proton's relay: a group of the surface; the atom's end groups: (OH); the atom's bonds to the solid: 3; the kind of bond: an end group's)", "what_changes": "the surface and its site", "here": "amorphous SiO₂ with 1.4 free OH per nm²; site 1; (*O)₃Si(OH); bond to OH"}], "method": "The structures were to be converged with r²SCAN+rVV10 on a slab, in VASP 6.6.1, after any search for them with a learned potential.", "no_result": "The step wasn't searched, since no OH or NH group lies near enough to relay the proton."}